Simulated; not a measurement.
{"material": "Al3V", "structure_type": "D022", "space_group": "I4/mmm (139)", "method": "Plane-wave PAW DFT, on a perfect, fully ordered crystal. r²SCAN, PBEsol and RPBE each relaxed it at 0 K within its space group, and searched its primitive cell for a lower electronic or magnetic state. Each keeps its own lattice. The main method is r²SCAN, whose lattice and moments any further method takes, with no such search. Spin–orbit coupling is left out unless it's named. The values are thermal means at 295 K over the interpolated bands' Fermi surface, of both spins. ρλ is the resistivity times the mean free path if every state has the same path, and at equal specularity and reflection a lower one usually means that walls and grain boundaries cost less. Its mean is that of the mean conductivity. The ballistic conductance is per area of the named plane. Sheets are counted in the double-zone scheme where the space group sticks bands together. These values have no lab check of their own.", "conventional_cell_by_method": {"r²SCAN": {"a_A": 3.7447, "c_A": 8.2411}, "PBEsol": {"a_A": 3.7378, "c_A": 8.2453}, "RPBE": {"a_A": 3.7957, "c_A": 8.3654}}, "primitive_cell_in_r²SCAN": {"vectors_A": [[-1.8724, 1.8724, 4.1206], [1.8724, -1.8724, 4.1206], [1.8724, 1.8724, -4.1206]], "fractional_sites": [["Al", 0.5, 0.5, 0.0], ["Al", 0.25, 0.75, 0.5], ["Al", 0.75, 0.25, 0.5], ["V", 0.0, 0.0, 0.0]]}, "by_method": {"r²SCAN": {"rho_lambda_1e-16_ohm_m2": {"along a": 113.0, "along c": 64.4, "mean": 90.2}, "ballistic_conductance_1e15_S_m2": {"(001)": 0.0993, "(100)": 0.0719, "(110)": 0.0688, "(101)": 0.0797, "(111)": 0.0746, "mean over all planes": 0.0831}, "area_of_both_spins_per_A2": 3.39, "mean_speed_1e5_m_s": 2.69, "states_per_eV_and_atom": 0.196}, "PBEsol": {"rho_lambda_1e-16_ohm_m2": {"along a": 81.7, "along c": 52.4, "mean": 68.9}, "ballistic_conductance_1e15_S_m2": {"(001)": 0.123, "(100)": 0.0968, "(110)": 0.0935, "(101)": 0.106, "(111)": 0.0998, "mean over all planes": 0.109}, "area_of_both_spins_per_A2": 4.44, "mean_speed_1e5_m_s": 2.57, "states_per_eV_and_atom": 0.248}, "RPBE": {"rho_lambda_1e-16_ohm_m2": {"along a": 93.3, "along c": 55.6, "mean": 76.1}, "ballistic_conductance_1e15_S_m2": {"(001)": 0.115, "(100)": 0.0861, "(110)": 0.0828, "(101)": 0.0949, "(111)": 0.0891, "mean over all planes": 0.0985}, "area_of_both_spins_per_A2": 4.02, "mean_speed_1e5_m_s": 2.43, "states_per_eV_and_atom": 0.249}, "r²SCAN with spin–orbit coupling": {"rho_lambda_1e-16_ohm_m2": {"along a": 115.0, "along c": 68.0, "mean": 93.3}, "ballistic_conductance_1e15_S_m2": {"(001)": 0.0946, "(100)": 0.0704, "(110)": 0.0673, "(101)": 0.0775, "(111)": 0.0726, "mean over all planes": 0.0804}, "area_of_both_spins_per_A2": 3.28, "mean_speed_1e5_m_s": 2.55, "states_per_eV_and_atom": 0.196}, "LAK": {"rho_lambda_1e-16_ohm_m2": {"along a": 121.0, "along c": 65.3, "mean": 94.1}, "ballistic_conductance_1e15_S_m2": {"(001)": 0.0977, "(100)": 0.0683, "(110)": 0.0648, "(101)": 0.0761, "(111)": 0.0706, "mean over all planes": 0.0797}, "area_of_both_spins_per_A2": 3.25, "mean_speed_1e5_m_s": 2.69, "states_per_eV_and_atom": 0.189}, "TASK": {"rho_lambda_1e-16_ohm_m2": {"along a": 108.0, "along c": 69.7, "mean": 91.3}, "ballistic_conductance_1e15_S_m2": {"(001)": 0.0934, "(100)": 0.0733, "(110)": 0.0712, "(101)": 0.0797, "(111)": 0.0757, "mean over all planes": 0.0822}, "area_of_both_spins_per_A2": 3.35, "mean_speed_1e5_m_s": 2.94, "states_per_eV_and_atom": 0.181}, "HSE06": {"rho_lambda_1e-16_ohm_m2": {"along a": 199.0, "along c": 111.0, "mean": 158.0}, "ballistic_conductance_1e15_S_m2": {"(001)": 0.0575, "(100)": 0.0408, "(110)": 0.0388, "(101)": 0.0458, "(111)": 0.0427, "mean over all planes": 0.0476}, "area_of_both_spins_per_A2": 1.94, "mean_speed_1e5_m_s": 3.44, "states_per_eV_and_atom": 0.102}}, "mean_rho_lambda": {"range_across_methods_as_percent_of_their_mean": 92.0, "over_copper's_in_the_same_functional": {"r²SCAN": 13.7, "PBEsol": 10.6, "RPBE": 11.0, "r²SCAN with spin–orbit coupling": 14.2, "LAK": 14.3, "TASK": 13.9, "HSE06": 23.9}}, "sheets_in_r²SCAN_at_0_K_with_at_least_1_percent_of_the_area": [{"copies": 1, "form": "closed, around electrons", "percent_of_the_area": 41.0, "mean_speed_1e5_m_s": 3.02}, {"copies": 2, "form": "closed, around holes", "percent_of_the_area": 20.0, "mean_speed_1e5_m_s": 1.48}, {"copies": 4, "form": "closed, around holes", "percent_of_the_area": 39.0, "mean_speed_1e5_m_s": 0.992}], "percent_of_the_projected_states_within_0.1_eV_of_the_Fermi_level_in_r²SCAN": {"Al p": 7, "Al d": 4, "V d": 89}, "run_times": ["r²SCAN relaxation of the crystal, with a search for lower electronic states, in the DFT code (4 atoms): 205 s on 16 vCPUs (AMD EPYC).", "PBEsol relaxation of the crystal, with a search for lower electronic states, in the DFT code (4 atoms): 91 s on 32 vCPUs (AMD EPYC).", "RPBE relaxation of the crystal, with a search for lower electronic states, in the DFT code (4 atoms): 81 s on 32 vCPUs (AMD EPYC).", "r²SCAN Fermi surface, in the DFT code (4 atoms): 12 s on 16 vCPUs (AMD EPYC).", "PBEsol Fermi surface, in the DFT code (4 atoms): 7 s on 16 vCPUs (AMD EPYC).", "RPBE Fermi surface, in the DFT code (4 atoms): 7 s on 16 vCPUs (AMD EPYC).", "r²SCAN with spin–orbit coupling Fermi surface, in the DFT code (4 atoms): 22 s on 16 vCPUs (AMD EPYC).", "LAK Fermi surface, in the DFT code (4 atoms): 10 s on 16 vCPUs (AMD EPYC).", "TASK Fermi surface, in the DFT code (4 atoms): 9 s on 16 vCPUs (AMD EPYC).", "HSE06 Fermi surface, in the DFT code (4 atoms): 20 s on 16 vCPUs (AMD EPYC)."]}